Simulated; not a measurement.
{"property": "local vibrational modes of a defect", "host": "monoclinic HfO₂", "formula": "HfO2", "defect": "Si on a site of Hf paired with Ta on a site of Hf", "symbol": "Si_Hf–Ta_Hf", "charge": "0", "space_group_of_the_host": "P2_1/c", "series": ["Local modes of Si on a site of Hf paired with another defect, in monoclinic HfO₂", "Local modes of Si_Hf–Ta_Hf in monoclinic HfO₂, by charge", "Local modes of Si_Hf–Ta_Hf(0) across hosts"], "method": "Every value is calculated by DFT, and not measured, in the plane-wave PAW program VASP 6.6.1, and is in the meta-GGA r²SCAN unless it's under another method's name. The cell has 96 sites, on the lattice of r²SCAN in our DFT code, with one mean-value k-point, a cutoff of 500 eV and the PAW files Hf_sv_GW, O_GW_new, Si and Ta_sv_GW. Each run began with a rough one in PBEsol. The form and spin that it starts from were the lowest at this charge in HSE06, in a search of many sites, shapes and spins in our DFT code, on an earlier build, in which this charge is stable for some Fermi levels. That leaves out states whose carrier spreads into the host's bands. Such a search misses a lower form in about 4% of cases. r²SCAN relaxed that start, and moved the light atom (Si#1) by ±0.02 Å along three axes. The other force constants began as the perfect supercell's in r²SCAN, with guessed springs for new bonds. Those that a local mode needs were then calculated, by further moves along it, until at least 95% of it lay along calculated moves. That analysis is by our own code. To compare methods, the screened hybrid HSE06 and the GGAs PBEsol and RPBE were each set to relax the defect in that cell, and to move it there along the highest of those modes, up to three (only the highest of a degenerate set), allowing for a small change in their shape. All keep that one lattice. Each method's own would change its values. There is no dispersion term, spin–orbit coupling, temperature or zero-point expansion of the lattice.", "lab_check": "For modes of heavier atoms, r²SCAN passed a check against 45 measured lines in semiconductors, with none in an oxide. It found no mode for one. Its harmonic values of the rest were 2.0% off on average and 9% at worst, and its changes between defects in one host were 8% off, with the right sign in 269 of the 270 that were over 3%. HSE06 was about 2% off, and PBEsol and RPBE 3 to 4% too low. Over both H and heavier atoms, 45 isotope shifts were 4.6% off. Most of the measured lines were read in abstracts, reviews and tables, and no mode in a gap of the host's bands was among them.", "known_error": "In 95 defects in oxides, nitrides and other crystals with wide gaps, a cell of about twice this size changed local modes by 0.5% on average and 2.6% at most, but for one that relaxed otherwise. A 2×2×2 k-mesh changed those of about 120 defects by 0.2% on average and 3% at most. Harder PAW files at 950 eV changed 115 defects' modes by 0.5% on average and 7% at most. Moving every atom changed three defects' by at most 0.2%. A mode near a band's edge can count as local in one cell and not in another, and one can be missed if it's weakly localised, above all in a gap, or if it lies mostly on a displaced neighbour. Under 1,000 cm⁻¹ HSE06's values, which come from its forces, are now and then rough. ", "definitions": "A local mode here lies outside the perfect crystal's phonon bands (over 1% above their top, or in a gap and 2.5% clear of them), and has at least 30% of its kinetic energy on the light atoms and their neighbours. The defect's other atoms may have modes of their own, which are given apart, and only where they were calculated and lie over 2% above the bands. The point group is that of the atoms within about 3 Å of the defect, to 0.05 Å. Modes that it makes degenerate are given as one, at their mean, since the cell's shape and its k-points can split them, and can lower the point group too. Wavenumbers are harmonic unless they're called anharmonic, and are for each element's commonest isotope. Whether a mode shows in infrared absorption or Raman scattering isn't calculated. A light atom's force constants and own wavenumbers are with every other atom held, along its three principal axes, and aren't lines of a spectrum. Its quartiles are those of the wavenumbers among which its kinetic energy along that axis is shared once all atoms move. Inside the host's bands these are rough, since they rest mostly on the perfect crystal's force constants, and are no sharp lines. A small v is a vacancy.", "notes": ["In the search this charge was stable over less than 0.15 eV of Fermi levels in HSE06, so it may not occur in equilibrium."], "structure_in_r²SCAN": {"shape": "One Ta lies on a 7-fold site of Hf, with 7 O at 1.98 to 2.22 Å. One Si lies 0.61 Å from a 7-fold site of Hf, with 3 O at 1.67 to 1.70 Å. Those two atoms are 4.00 Å apart.", "point_group": "C1", "atoms_Å": {"Si#1": "0.000 0.000 0.000", "O#2": "1.225 -1.133 0.064", "O#3": "0.602 1.285 -0.882", "O#4": "0.237 0.524 1.595", "Ta#5": "-2.327 -0.611 -3.190"}, "largest_force_left_eV/Å": 0.009}, "electrons_in_r²SCAN": {"net_spin_μB": 1, "moments_in_the_atoms'_spheres_μB": {"Si#1": 0.35, "O#2": 0.05, "O#3": 0.05}, "least_gap_within_one_spin_at_the_k_point_eV": 1.78, "energies_of_other_net_spins_above_it_unrelaxed_eV": {"3 μB": 4.44}}, "top_of_the_host's_phonon_bands_in_r²SCAN": "820 cm⁻¹, from the force constants of a perfect cell of 144 sites. Those lack the long-range field of the longest longitudinal optical waves, which may lie higher, or in a gap. Without that field a gap among the optical bands can also close, and a mode in it then isn't listed.", "local_modes": [{"r²SCAN_wavenumber_cm⁻¹": 870, "degeneracy": 1, "lies": "6% above the host's phonon bands", "motion": "It mainly stretches O#2–Si#1.", "shares_of_its_kinetic_energy": {"O#2": 0.68, "Si#1": 0.15, "O#4": 0.07}, "moves_for_a_longest_of_1": {"Si#1": "-0.26 0.23 -0.09", "O#2": "0.68 -0.73 -0.10", "O#3": "0.03 0.05 -0.04", "O#4": "-0.04 0.15 0.27"}, "changes_of_bonds_with_those_moves": {"Si#1–O#2": 1.34, "Si#1–O#4": 0.35}, "isotopes_in_r²SCAN": [{"change": "³⁰Si in place of ²⁸Si at Si#1", "wavenumber_cm⁻¹": 866, "shift_cm⁻¹": -4.2}, {"change": "¹⁸O in place of ¹⁶O at O#2", "wavenumber_cm⁻¹": 837, "shift_cm⁻¹": -32.8}], "by_method_cm⁻¹": {"r²SCAN": 870, "HSE06": 877, "PBEsol": 819, "RPBE": 834}, "methods'_range_as_%_of_their_mean": 6.8}, {"r²SCAN_wavenumber_cm⁻¹": 842, "degeneracy": 1, "lies": "3% above the host's phonon bands, but so near them that the longest longitudinal optical waves, which the cell lacks, may reach it", "motion": "It mainly stretches O#3–Si#1.", "shares_of_its_kinetic_energy": {"O#3": 0.62, "Si#1": 0.2}, "moves_for_a_longest_of_1": {"Si#1": "-0.13 -0.34 0.22", "O#2": "0.05 -0.05 -0.02", "O#3": "0.36 0.75 -0.55", "O#4": "-0.02 0.07 0.09"}, "changes_of_bonds_with_those_moves": {"Si#1–O#3": 1.42}, "isotopes_in_r²SCAN": [{"change": "³⁰Si in place of ²⁸Si at Si#1", "wavenumber_cm⁻¹": 836, "shift_cm⁻¹": -5.5}, {"change": "¹⁸O in place of ¹⁶O at O#3", "no_value": "It then mixes with other modes, or no longer counts as local."}], "by_method_cm⁻¹": {"r²SCAN": 842, "HSE06": 853, "PBEsol": 792, "RPBE": 794}, "methods'_range_as_%_of_their_mean": 7.4}], "light_atoms_in_r²SCAN": [{"atom": "Si#1", "neighbours_Å": {"O#2": 1.67, "O#3": 1.671, "O#4": 1.696}, "principal_axes": [{"axis": "0.30 -0.72 0.63", "force_constant_eV/Å²": 33.3, "own_wavenumber_cm⁻¹": 569, "quartiles_cm⁻¹": [370, 420, 740]}, {"axis": "-0.28 0.56 0.78", "force_constant_eV/Å²": 25.5, "own_wavenumber_cm⁻¹": 498, "quartiles_cm⁻¹": [300, 370, 720]}, {"axis": "0.91 0.41 0.04", "force_constant_eV/Å²": 20.4, "own_wavenumber_cm⁻¹": 446, "quartiles_cm⁻¹": [280, 370, 490]}]}], "bonds_by_method_Å": {"mean from Si#1 to O#2, O#3 and O#4": {"r²SCAN": 1.679, "HSE06": 1.674, "PBEsol": 1.701, "RPBE": 1.703}}, "host_crystal": {"primitive_cell_Å": ["5.1136 0.0000 -0.0068", "0.0000 5.1816 0.0000", "-0.8647 0.0000 5.2237"], "supercell_matrices": {"96 sites": [[0, 0, -2], [2, 0, 1], [-1, -2, 0]]}}, "run_times": ["r²SCAN relaxation, force constants and local modes, in VASP, in the small cell (96 atoms): 3,687 s on 32 vCPUs (AMD EPYC).", "HSE06 relaxation and displacements, in VASP, in the small cell (96 atoms): 8,573 s on 32 vCPUs (AMD EPYC).", "PBEsol relaxation and displacements, in VASP, in the small cell (96 atoms): 1,614 s on 32 vCPUs (AMD EPYC).", "RPBE relaxation and displacements, in VASP, in the small cell (96 atoms): 2,203 s on 32 vCPUs (AMD EPYC).", "r²SCAN single point at another spin, in VASP, in the small cell (96 atoms): 384 s on 32 vCPUs (AMD EPYC)."]}